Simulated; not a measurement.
{"material": "P-3m1 Sc₂C(01-11) on I4/mmm Pr₂O₂Te(102)", "family": "metals on semiconductors and insulators", "design": {"substrate": "Pr2O2Te", "film": "Sc2C", "fit": 1}, "method": "One abrupt interface between two stoichiometric slabs in vacuum, at 0 K, with the film strained to the substrate. Indices are on the axes of each space group's standard setting. Each crystal was relaxed beforehand in r²SCAN+rVV10 in VASP. The learned potential PET-MAD ranked its faces and endings, and with D3 chose the arrangement, and but for magnetic metals and some other magnets set the film's thinning and inner displacements and each slab's far face, which DFT holds as they are. r²SCAN+rVV10 in our DFT code (PAW, 480 eV, dipole correction) relaxed up to 6 Å on each side of the interface, and the same atoms of each slab alone, for up to three pairs of endings. The values are those of the pair with the highest work of separation less the cost of its two cuts, which is the potential's less what the bare slabs gain in DFT. Band edges are those of the unstrained bulk crystals in HSE06, plus any spin–orbit shift from r²SCAN in VASP, lined up by the atoms' potentials in each slab's middle, and followed to the interface along any field there.", "check_against_measurements": {"summary": "The barriers were compared with published measurements on 249 pairs, whatever face was measured and with a pair's two barriers related by its measured gap, and were 0.45 eV off for electrons and 0.53 for holes (root mean square), with the largest misses on wide gaps. Their differences between two substrates under one metal beat predicting none, though for electrons only narrowly without the gaps of over 5 eV, but those between two metals on one substrate didn't: they were 0.44 eV off against 0.38, though 70% of those measured at 0.2 eV or more had the right sign. The works were compared with those of 62 pairs, mostly from liquid drops on ceramics or glass and then raised by 28% (the median by which the solid metals' calculated surface energies exceed their liquids' measured surface tensions), and were 0.76 J/m² too high on average, most of all on nitrides, SiC and diamond, and their differences were worse than predicting none (1.04 against 0.54 J/m²). The dipole is unchecked. Where two metals' barriers were calculated to differ by 0.65 eV or more, the measured difference was typically a third of that, so a ranking of metals is the calculation's, and may not hold in real contacts. The 25 electron barriers that were calculated at 0.6 eV or less, with 1.5 eV or more for holes, were 0.5 eV too low on average. About a fifth of the library was added after this comparison: most of its magnets, ordered alloys and semimetals, every crystal of over 24 atoms, and those with Pr, Nd or a noble gas. Eleven electron barriers with those metals, seven of them Cr's, were then 0.77 eV off, or 0.43 without Cr on BN, which was 2.2 eV too low. Three more were stopped unfinished.", "properties": {"electron barrier": {"bar": "missed, with an error in a change of substrate of 0.63 eV, against a bar of 0.40 and 1.31 for predicting no change", "least_change_taken_as_resolved": "0.65 eV"}, "hole barrier": {"bar": "missed, with an error in a change of substrate of 0.80 eV, against a bar of 0.40 and 1.71 for predicting no change", "least_change_taken_as_resolved": "0.8 eV"}}, "failed": {"a barrier's change between two metals on one substrate": "an error of 0.44 eV, against a bar of 0.40 and 0.38 for predicting no change", "work of separation": "an error in a change of 1.04 J/m², against a bar of 0.45 and 0.54 for predicting no change"}}, "known_limit": "Against measurements of liquid metals on crystals with a gap, this method's works of separation did worse than predicting no change. They are those of ideal, clean faces, and can be many times the measured ones, above all on diamond, SiC and nitrides.", "warnings": ["The 4f electrons of Pr are held in the core, as for a trivalent atom, by pslibrary's PAW files with an added f projector that was set by agreement with VASP.", "In real Pr₂O₂Te, 4f levels can lie inside this gap, which may then be narrower, and neither code has them.", "Nothing tests how far the two crystals would react in time, or whether this interface could be grown. Other faces, endings or oxygen contents can give very different values."], "caution": "Some of these results are doubtful; see the notes after them.", "substrate": {"formula": "Pr2O2Te", "space_group": "I4/mmm", "lattice_lengths_A": [4.078, 4.078, 12.969], "face": "(102)", "cells_in_the_ending": 1, "outer_planes_before_relaxing": "Pr, O₂Te at 0.6 Å, Pr at 1.3 Å, Pr at 1.7 Å", "on_the_relaxed_bare_face": "each element's outermost atom lies at a depth of 0.0 Å for Pr, 0.3 Å for O and 0.5 Å for Te", "hse06_gap_eV": 2.25, "r2scan_rvv10_gap_without_spin_orbit_coupling_eV": 2.06, "spin_orbit_coupling_included": true, "bare_ionisation_energy_eV": 3.84, "bare_electron_affinity_eV": 1.59}, "film": {"formula": "Sc2C", "space_group": "P-3m1", "lattice_lengths_A": [3.322, 3.322, 5.645], "face": "(01-11)", "cells_in_the_ending": 1, "outer_planes_before_relaxing": "ScC, Sc at 0.6 Å, ScC at 2.7 Å", "on_the_relaxed_bare_face": "each element's outermost atom lies at a depth of 0.0 Å for Sc and 0.2 Å for C", "note": "The lattice lengths are the unstrained crystal's, and the bare levels the strained film's.", "bare_work_function_eV": 3.14}, "fit": "6 cells of Sc₂C(01-11) on 2 of Pr₂O₂Te(102), with [1-101] along [010], in 125.0 Å² and 200 atoms; the film is strained by +1.4% and −2.4% in the plane and +0.2% along its normal", "values": {"electron_barrier_eV": 0.47, "hole_barrier_eV": 1.78, "work_of_separation_J_per_m2": 1.01, "shortest_distance_across_A": 2.01, "interface_dipole_eV": 1.08}, "standard_errors": {}, "definitions": {"electron_barrier_eV": "The substrate's conduction edge less the Fermi level.", "hole_barrier_eV": "The Fermi level less the substrate's valence edge.", "work_of_separation_J_per_m2": "The energy to part the interface into two relaxed slabs, with the film still strained.", "shortest_distance_across_A": "The shortest distance between an atom of the substrate and one of the film.", "interface_dipole_eV": "How far joining raises the film's levels against the substrate's, from where a common vacuum level puts them."}, "search": ["the learned potential PET-MAD, with D3's dispersion, relaxed 32 placings, and has a work of separation of 1.06 J/m² for this one", "Pr₂O₂Te ends, before relaxing and in one cell of its face, in Pr, O₂Te at 0.6 Å, Pr at 1.3 Å, Pr at 1.7 Å", "Sc₂C ends, before relaxing and in one cell of its face, in ScC, Sc at 0.6 Å, ScC at 2.7 Å", "the potential has no spin, and was given La in place of Pr"], "other_endings": [], "bonding": "shortest distance across 2.01 Å (Sc–O, the film's atom first); contacts within 1.17 times their covalent radii and 0.7 Å of both atoms' shortest: Sc–O 4.0 per nm² at 2.01–2.28 Å, C–Pr 3.2 per nm² at 2.70–3.01 Å, Sc–Te 3.2 per nm² at 2.87–3.41 Å, Sc–Pr 4.8 per nm² at 3.00–4.25 Å", "structure": {"cell_A": [[-8.157, 0.0, 0.0], [-4.078, -15.321, 0.0], [0.0, 0.0, 44.8]], "symbols": "Pr O O Te Pr Pr O O Te Pr Pr O O Te Pr Pr O O Te Pr Pr O O Te Pr Pr O O Te Pr Pr O O Te Pr Pr O O Te Pr Pr O O Te Pr Pr O O Te Pr Pr O O Te Pr Pr O O Te Pr Pr O O Te Pr Pr O O Te Pr Pr O O Te Pr Pr O O Te Pr Pr O O Te Pr Pr O O Te Pr Pr O O Te Pr Pr O O Te Pr Pr O O Te Pr Pr O O Te Pr Sc C Sc Sc C Sc Sc C Sc Sc C Sc Sc C Sc Sc C Sc Sc C Sc Sc C Sc Sc C Sc Sc C Sc Sc C Sc Sc C Sc Sc C Sc Sc C Sc Sc C Sc Sc C Sc Sc C Sc Sc C Sc Sc C Sc Sc C Sc Sc C Sc Sc C Sc Sc C Sc Sc C Sc Sc C Sc Sc C Sc Sc C Sc Sc C Sc Sc C Sc Sc C Sc", "substrate_atoms": 110, "positions_from_the_learned_potential_A": [[-6.12, -1.95, 6.96], [-4.08, -8.44, 7.52], [-4.08, -1.0, 7.35], [-4.08, -4.6, 7.41], [-6.12, -7.45, 8.05], [-4.08, -10.51, 8.65], [-6.12, -1.77, 9.19], [-6.12, -9.47, 9.21], [-6.12, -13.24, 9.15], [-8.16, -0.69, 9.74], [-6.12, -3.88, 10.32], [-4.08, -10.48, 10.95], [-4.08, -2.81, 10.92], [-4.08, -6.67, 10.9], [-6.12, -9.47, 11.62], [-4.08, -12.61, 12.02], [-6.12, -3.89, 12.68], [-6.12, -11.55, 12.68], [-6.12, -0.06, 12.68], [-8.16, -2.89, 13.31], [-6.12, -5.98, 13.77], [-4.08, -12.64, 14.4], [-4.08, -4.98, 14.4], [-4.08, -8.81, 14.4], [-6.12, -11.64, 15.03], [-4.08, -14.72, 15.5], [-6.12, -6.06, 16.13], [-6.12, -13.72, 16.13], [-6.12, -2.23, 16.13], [-8.16, -5.06, 16.76], [-6.12, -8.15, 17.23], [-4.08, -14.81, 17.86], [-4.08, -7.15, 17.86], [-4.08, -10.98, 17.86], [-6.12, -13.81, 18.48], [-4.08, -1.57, 18.95], [-6.12, -8.23, 19.58], [-6.12, -0.57, 19.58], [-6.12, -4.4, 19.58], [-8.16, -7.21, 20.19], [-6.09, -10.31, 20.68], [-4.09, -1.67, 21.4], [-4.05, -9.26, 21.36], [-4.05, -13.07, 21.45], [-6.13, -0.68, 21.96], [-4.1, -3.84, 22.44], [-6.04, -10.24, 23.11], [-6.25, -2.94, 23.02], [-6.12, -6.51, 23.51], [-8.11, -9.09, 23.66], [-6.02, -12.26, 24.24], [-8.86, -4.04, 26.33], [-7.94, -11.08, 25.0], [-8.17, -14.69, 25.46], [-6.51, -3.63, 25.25], [-2.04, -1.95, 6.96], [-8.15, -8.44, 7.52], [-8.16, -1.0, 7.35], [-8.16, -4.6, 7.41], [-2.04, -7.45, 8.05], [-8.16, -10.51, 8.65], [-2.04, -1.77, 9.19], [-10.2, -9.47, 9.21], [-10.2, -13.24, 9.15], [-4.08, -0.69, 9.74], [-2.04, -3.88, 10.32], [-8.16, -10.48, 10.95], [-8.16, -2.81, 10.92], [-8.16, -6.67, 10.9], [-10.2, -9.47, 11.62], [-8.16, -12.61, 12.02], [-2.04, -3.89, 12.68], [-10.2, -11.55, 12.68], [-2.04, -0.06, 12.68], [-4.08, -2.89, 13.31], [-2.04, -5.98, 13.77], [-8.16, -12.64, 14.4], [-8.16, -4.98, 14.4], [-8.16, -8.81, 14.4], [-10.2, -11.64, 15.03], [-8.16, -14.72, 15.5], [-2.04, -6.06, 16.13], [-10.2, -13.72, 16.13], [-2.04, -2.23, 16.13], [-4.08, -5.06, 16.76], [-10.2, -8.15, 17.23], [-8.16, -14.81, 17.86], [-8.16, -7.15, 17.86], [-8.16, -10.98, 17.86], [-10.2, -13.81, 18.48], [-8.16, -1.57, 18.95], [-10.2, -8.23, 19.58], [-2.04, -0.57, 19.58], [-2.04, -4.4, 19.58], [-4.06, -7.19, 20.2], [-10.18, -10.31, 20.7], [-8.18, -1.66, 21.29], [-8.14, -9.27, 21.35], [-8.15, -13.13, 21.58], [-2.04, -0.57, 21.89], [-8.28, -3.81, 22.14], [-10.15, -10.25, 23.2], [-2.02, -2.76, 23.03], [-2.04, -6.51, 23.08], [-4.02, -9.18, 23.7], [-10.14, -12.16, 24.45], [-4.09, -3.88, 24.89], [-4.06, -11.24, 25.07], [-8.12, -0.1, 24.5], [-2.37, -2.27, 25.26], [-6.15, -15.23, 37.84], [-10.14, -12.28, 37.56], [-9.94, -14.52, 37.39], [-10.18, -12.24, 35.32], [-9.98, -14.51, 35.14], [-7.75, -14.2, 34.9], [-10.12, -14.45, 32.9], [-7.88, -14.12, 32.61], [-3.61, -1.02, 32.32], [-8.02, -14.0, 30.37], [-3.75, -0.95, 30.14], [-3.59, -13.32, 29.83], [-3.75, -0.92, 27.95], [-3.54, -3.11, 27.77], [-9.61, -13.08, 27.64], [-4.11, -2.47, 37.84], [-4.02, -14.83, 37.56], [-7.9, -1.75, 37.39], [-4.06, -14.8, 35.32], [-7.94, -1.74, 35.14], [-5.71, -1.43, 34.9], [-8.08, -1.68, 32.9], [-5.84, -1.35, 32.61], [-5.65, -3.57, 32.32], [-5.99, -1.22, 30.37], [-5.74, -3.55, 30.16], [-1.48, -0.61, 29.99], [-5.8, -3.2, 28.09], [-5.89, -5.33, 27.26], [-7.6, -0.25, 27.28], [-4.11, -12.68, 37.84], [-8.1, -9.73, 37.56], [-7.9, -11.97, 37.39], [-8.14, -9.69, 35.32], [-7.94, -11.95, 35.14], [-5.71, -11.64, 34.9], [-8.08, -11.89, 32.9], [-5.84, -11.57, 32.61], [-5.65, -13.79, 32.32], [-6.0, -11.44, 30.27], [-5.8, -13.69, 30.06], [-9.79, -10.78, 29.7], [-5.88, -13.77, 27.79], [-1.53, -0.7, 27.78], [-7.81, -10.41, 26.94], [-8.18, -7.57, 37.84], [-4.02, -4.62, 37.56], [-3.82, -6.86, 37.39], [-4.06, -4.58, 35.32], [-3.86, -6.85, 35.14], [-9.79, -6.54, 34.9], [-4.0, -6.78, 32.9], [-1.76, -6.46, 32.61], [-9.72, -8.68, 32.32], [-1.92, -6.31, 30.28], [-9.93, -8.54, 29.91], [-5.66, -5.74, 29.6], [-10.12, -8.51, 27.64], [-9.89, -10.84, 27.44], [-3.73, -4.96, 26.67], [-10.22, -10.13, 37.84], [-6.06, -7.17, 37.56], [-5.86, -9.41, 37.39], [-6.1, -7.14, 35.32], [-5.9, -9.4, 35.14], [-3.67, -9.09, 34.9], [-6.04, -9.34, 32.9], [-3.8, -9.01, 32.61], [-3.61, -11.23, 32.32], [-3.99, -8.88, 30.28], [-3.81, -11.09, 30.06], [-7.71, -8.21, 29.53], [-3.9, -11.21, 27.29], [-3.62, -13.39, 27.61], [-5.86, -7.47, 26.69], [-6.15, -5.02, 37.84], [-1.98, -2.06, 37.56], [-1.79, -4.31, 37.39], [-2.02, -2.03, 35.32], [-1.82, -4.29, 35.14], [-7.75, -3.98, 34.9], [-1.96, -4.23, 32.9], [-7.88, -3.91, 32.61], [-7.68, -6.13, 32.32], [-7.98, -3.8, 30.42], [-7.87, -6.0, 29.9], [-3.52, -3.23, 30.02], [-8.14, -5.76, 27.57], [-7.91, -8.1, 27.23], [-1.29, -2.91, 27.95]], "relaxed_positions_A": [[-6.12, -1.95, 6.96], [-4.08, -8.44, 7.52], [-4.08, -1.0, 7.35], [-4.08, -4.6, 7.41], [-6.12, -7.45, 8.05], [-4.08, -10.51, 8.65], [-6.12, -1.77, 9.19], [-6.12, -9.47, 9.21], [-6.12, -13.24, 9.15], [-8.16, -0.69, 9.74], [-6.12, -3.88, 10.32], [-4.08, -10.48, 10.95], [-4.08, -2.81, 10.92], [-4.08, -6.67, 10.9], [-6.12, -9.47, 11.62], [-4.08, -12.61, 12.02], [-6.12, -3.89, 12.68], [-6.12, -11.55, 12.68], [-6.12, -0.06, 12.68], [-8.16, -2.89, 13.31], [-6.12, -5.98, 13.77], [-4.08, -12.64, 14.4], [-4.08, -4.98, 14.4], [-4.08, -8.81, 14.4], [-6.12, -11.64, 15.03], [-4.08, -14.72, 15.5], [-6.12, -6.06, 16.13], [-6.12, -13.72, 16.13], [-6.12, -2.23, 16.13], [-8.16, -5.06, 16.76], [-6.12, -8.15, 17.23], [-4.08, -14.81, 17.86], [-4.08, -7.15, 17.86], [-4.08, -10.98, 17.86], [-6.12, -13.81, 18.48], [-4.08, -1.57, 18.95], [-6.12, -8.23, 19.58], [-6.12, -0.57, 19.58], [-6.12, -4.4, 19.58], [-8.15, -7.24, 20.21], [-6.07, -10.29, 20.76], [-4.11, -1.67, 21.37], [-4.04, -9.27, 21.37], [-4.06, -13.03, 21.28], [-6.16, -0.7, 21.97], [-4.11, -3.82, 22.46], [-6.03, -10.22, 23.15], [-6.25, -2.88, 23.02], [-6.11, -6.53, 23.06], [-8.06, -9.08, 23.71], [-5.99, -12.26, 24.27], [-8.83, -4.16, 26.3], [-7.92, -11.07, 25.0], [-8.18, -14.78, 25.36], [-6.62, -3.87, 25.17], [-2.04, -1.95, 6.96], [-8.15, -8.44, 7.52], [-8.16, -1.0, 7.35], [-8.16, -4.6, 7.41], [-2.04, -7.45, 8.05], [-8.16, -10.51, 8.65], [-2.04, -1.77, 9.19], [-10.2, -9.47, 9.21], [-10.2, -13.24, 9.15], [-4.08, -0.69, 9.74], [-2.04, -3.88, 10.32], [-8.16, -10.48, 10.95], [-8.16, -2.81, 10.92], [-8.16, -6.67, 10.9], [-10.2, -9.47, 11.62], [-8.16, -12.61, 12.02], [-2.04, -3.89, 12.68], [-10.2, -11.55, 12.68], [-2.04, -0.06, 12.68], [-4.08, -2.89, 13.31], [-2.04, -5.98, 13.77], [-8.16, -12.64, 14.4], [-8.16, -4.98, 14.4], [-8.16, -8.81, 14.4], [-10.2, -11.64, 15.03], [-8.16, -14.72, 15.5], [-2.04, -6.06, 16.13], [-10.2, -13.72, 16.13], [-2.04, -2.23, 16.13], [-4.08, -5.06, 16.76], [-10.2, -8.15, 17.23], [-8.16, -14.81, 17.86], [-8.16, -7.15, 17.86], [-8.16, -10.98, 17.86], [-10.2, -13.81, 18.48], [-8.16, -1.57, 18.95], [-10.2, -8.23, 19.58], [-2.04, -0.57, 19.58], [-2.04, -4.4, 19.58], [-4.06, -7.22, 20.23], [-10.17, -10.29, 20.79], [-8.18, -1.65, 21.26], [-8.12, -9.29, 21.37], [-8.15, -13.13, 21.55], [-2.06, -0.61, 21.89], [-8.27, -3.79, 22.15], [-10.12, -10.21, 23.25], [-2.04, -2.74, 22.99], [-2.0, -6.51, 23.01], [-4.02, -9.18, 23.76], [-10.07, -12.09, 24.57], [-4.09, -3.99, 24.81], [-4.03, -11.25, 25.1], [-8.25, 0.11, 24.41], [-2.36, -2.33, 25.27], [-6.11, -15.39, 37.81], [-10.1, -12.44, 37.53], [-9.9, -14.68, 37.37], [-10.14, -12.4, 35.29], [-9.94, -14.66, 35.11], [-7.71, -14.35, 34.88], [-10.08, -14.6, 32.87], [-7.84, -14.28, 32.58], [-3.57, -1.18, 32.29], [-7.98, -14.17, 30.33], [-3.7, -1.11, 30.11], [-3.56, -13.48, 29.79], [-3.77, -1.04, 27.9], [-3.55, -3.23, 27.68], [-9.57, -13.25, 27.64], [-4.07, -2.62, 37.81], [-3.98, -14.99, 37.53], [-7.86, -1.91, 37.37], [-4.02, -14.95, 35.29], [-7.9, -1.9, 35.11], [-5.67, -1.59, 34.88], [-8.04, -1.83, 32.87], [-5.8, -1.51, 32.58], [-5.61, -3.73, 32.29], [-5.94, -1.36, 30.33], [-5.71, -3.68, 30.11], [-1.45, -0.75, 29.89], [-5.82, -3.35, 28.01], [-5.89, -5.5, 27.21], [-7.58, -0.39, 27.16], [-4.07, -12.84, 37.81], [-8.06, -9.88, 37.53], [-7.86, -12.12, 37.37], [-8.1, -9.85, 35.29], [-7.9, -12.11, 35.11], [-5.67, -11.8, 34.88], [-8.04, -12.05, 32.87], [-5.8, -11.72, 32.58], [-5.61, -13.94, 32.29], [-5.97, -11.61, 30.22], [-5.76, -13.84, 30.02], [-9.76, -10.93, 29.66], [-5.87, -13.92, 27.71], [-1.52, -0.86, 27.65], [-7.74, -10.55, 26.95], [-8.15, -7.73, 37.81], [-3.98, -4.77, 37.53], [-3.79, -7.02, 37.37], [-4.02, -4.74, 35.29], [-3.82, -7.0, 35.11], [-9.75, -6.69, 34.88], [-3.96, -6.94, 32.87], [-1.72, -6.62, 32.58], [-9.69, -8.84, 32.29], [-1.88, -6.46, 30.26], [-9.9, -8.7, 29.88], [-5.63, -5.88, 29.59], [-10.1, -8.63, 27.62], [-9.85, -11.02, 27.37], [-3.77, -5.08, 26.54], [-10.19, -10.28, 37.81], [-6.02, -7.33, 37.53], [-5.83, -9.57, 37.37], [-6.06, -7.29, 35.29], [-5.86, -9.56, 35.11], [-3.63, -9.25, 34.88], [-6.0, -9.49, 32.87], [-3.76, -9.17, 32.58], [-3.57, -11.39, 32.29], [-3.97, -9.04, 30.26], [-3.78, -11.24, 30.01], [-7.67, -8.37, 29.54], [-3.89, -11.35, 27.28], [-3.58, -13.56, 27.59], [-5.75, -7.72, 27.01], [-6.11, -5.18, 37.81], [-1.94, -2.22, 37.53], [-1.75, -4.46, 37.37], [-1.98, -2.19, 35.29], [-1.78, -4.45, 35.11], [-7.71, -4.14, 34.88], [-1.92, -4.39, 32.87], [-7.84, -4.06, 32.58], [-7.65, -6.28, 32.29], [-7.96, -3.96, 30.39], [-7.83, -6.17, 29.93], [-3.5, -3.38, 29.93], [-8.1, -5.91, 27.57], [-7.91, -8.27, 27.22], [-1.28, -3.08, 27.89]], "largest_force_eV_per_A": 0.045}, "notes_on_the_results": {"warnings": ["The joined cell has rearranged, moving an atom of O in Pr₂O₂Te by 1.7 Å, and another search could end elsewhere."]}, "run_times": ["structure search with the learned potential PET-MAD and D3 (200 atoms): 249 s on 16 vCPUs (AMD EPYC).", "r²SCAN+rVV10 potentials and edges of a bulk crystal in our DFT code (5 atoms): 6 s on 16 vCPUs (AMD EPYC).", "HSE06 band edges of a bulk crystal in our DFT code (5 atoms): 37 s on 16 vCPUs (Intel Xeon).", "r²SCAN+rVV10 relaxation of a slab in our DFT code, 3 runs (90 to 200 atoms): 126 to 2,890 s each on 16 vCPUs (Intel Xeon).", "r²SCAN+rVV10 single point of a slab in our DFT code, 3 runs (90 to 200 atoms): 137 to 626 s each on 16 vCPUs (Intel Xeon)."]}